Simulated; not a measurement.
{"property": "migration barrier of a dopant or an impurity", "host": "CaF2", "host_structure": "fluorite-type", "guest": "Ta", "defect": "interstitial Ta", "charge": 5, "method": "r²SCAN, with plane waves and PAW, in a periodic supercell.", "migration_barrier_eV": null, "no_result": "The larger supercell's search ended before it had calculated the path's highest hop.", "warnings_in_any_run_including_those_set_aside": {"cutoff_below_recommended": "The cutoff of 420 eV is below the recommended 500 eV.", "changed_orbitals": "An atom's p, d or f electrons moved to other orbitals or atoms between two SCF runs.", "neb_end_point": "The last end point has a residual force of 0.542 eV/Å, so the barrier from this end point is underestimated."}, "run_times": ["a first look at one charge, with several r²SCAN relaxations side by side, in the DFT code (82 atoms): 300 s on 16 vCPUs (AMD EPYC).", "a stretch of the search, which is many r²SCAN relaxations and elastic bands, in the DFT code, 10 runs (82 to 325 atoms): 1,202 to 6,830 s each on 16 vCPUs (AMD EPYC).", "r²SCAN single point, in the DFT code, 2 runs (82 atoms): 19 to 22 s each on 16 vCPUs (AMD EPYC).", "r²SCAN single point, at the higher cutoff and on the finer mesh, in the DFT code, 5 runs (325 atoms): 166 to 204 s each on 16 vCPUs (AMD EPYC).", "relaxations in r²SCAN and then in HSE06, in the DFT code, 3 runs (82 atoms): 79 to 95 s each on 16 vCPUs (AMD EPYC).", "elastic bands in r²SCAN and then in HSE06, with their ends' relaxations, in the DFT code, 2 runs (82 atoms): 436 to 617 s each on 16 vCPUs (AMD EPYC)."]}